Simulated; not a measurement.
{"formula": "CaZr2F10", "space_group": "C2/c", "property": "orbital make-up of the electronic states", "method": {"name": "r²SCAN, with Löwdin's projections of the states", "program": "our DFT code", "known_error": "In our tests on 61 crystals, our DFT code and VASP agreed within 0.05 eV on a centre and 1 point on a share nine times in ten, but another choice of orbitals often changes a share by 10 to 60% of itself, and typically moves a centre by 0.1 eV, or by 0.3 for an early metal's d and 0.7 for a metal's p."}, "notes": ["Our DFT code projects the states on free atoms' orbitals, made orthogonal by Löwdin's method, and our own script averages over energy, so counts and shares are approximate.", "A shell's centre is the mean energy of the middle 80% of its filled states, over all its element's atoms, and its marks are the means around their 10% and 90% points. Its count includes its share of the bonds, so a formally empty shell has one too.", "What a shell has below the lowest energy that is counted, as in the 2s bands of N, O and F, is left out, so its count can be short.", "Energies are from the valence-band top, and states are counted down to −12 eV. A shell may have gaps between its marks, so its centre is a mean and needn't be a level. Weight in a distant band can pull a mark far out, and the centre too.", "The shares of the highest filled and the lowest empty state are means over any states that are degenerate with them. Those within 0.3 eV can differ, since a flatter band nearby can outweigh that state.", "The rest of the states lies in shells that aren't named, such as most elements' outer s, or in no orbital, as between the atoms. Most metals' empty p shells aren't projected on, so their neighbours' counts and shares take in part of that weight.", "The empty d shell of Ca is projected on for the shares, and not for the counts.", "The d shell of Ca is wide enough to take in part of the neighbours' states, so its weight in the filled states can be too high.", "The remaining notes are on the crystal's structure and ground state.", "The gap of a halide in r²SCAN is typically 25 to 35% too narrow, by our tests."], "structure": {"cell": {"a": 5.582, "b": 15.822, "c": 8.809, "beta": 106.37}, "sites": [["Ca", "4e", 0, 0.0709, 0.25], ["Zr", "8f", 0.1821, 0.3508, 0.0742], ["F", "4e", 0, 0.3245, 0.25], ["F", "4e", 0, 0.8101, 0.25], ["F", "8f", 0.1206, 0.2167, 0.0673], ["F", "8f", 0.1529, 0.3654, 0.5786], ["F", "8f", 0.1883, 0.0656, 0.0546], ["F", "8f", 0.2389, 0.4551, 0.2064]], "relaxed_in": "r²SCAN", "starting_structure": "a guess, made by putting other elements into another crystal's structure, and relaxing or resizing it with learned potentials"}, "values": {"filled_shells": {"Zr 4d": {"electrons_per_atom": 1.5, "centre_eV": -2.81, "lower_mark_eV": -3.7, "upper_mark_eV": -1.5}, "F 2p": {"electrons_per_atom": 5.6, "centre_eV": -1.61, "lower_mark_eV": -3.2, "upper_mark_eV": -0.4}}, "shares_within_0.3_eV_of_the_valence_band_top_percent": {"F 2p": 98, "Ca 3d": 1, "the rest": 1}, "shares_within_0.3_eV_of_the_conduction_band_bottom_percent": {"Zr 4d": 87, "F 2p": 10, "Ca 3d": 1, "the rest": 2}, "shares_of_the_highest_filled_state_percent": {"F 2p": 99, "the rest": 1}, "shares_of_the_lowest_empty_state_percent": {"Zr 4d": 88, "F 2p": 8, "Ca 3d": 2, "the rest": 2}}, "ground_state": {"method": "r²SCAN", "program": "our DFT code", "energy_above_hull_meV_per_atom": 36, "magnetic_order": "none"}, "run_times": {"this_property": ["Our DFT code, r²SCAN single point with density of states, 2 runs (26 atoms, 75 k-points, 847-point k-mesh for the density of states): 67 to 69 s each on 16 vCPUs (AMD EPYC).", "Of these, the runs added for the analysis of the shells (methods run: r²SCAN) used 18 vCPU-minutes.", "Of these, the runs added for the analysis of the band edges (methods run: r²SCAN) used 18 vCPU-minutes.", "A calculation may also rest on runs that weren't added for it."]}}